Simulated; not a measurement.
{"formula": "Ni4Zn9", "space_group": "I-43m", "property": "Bader charges", "method": {"name": "r²SCAN, with Bader's analysis of the density", "program": "our DFT code", "known_error": "In our tests on over 100 crystals, our DFT code's and VASP's mean charges of an element differed by 0.01 e in the median, and by about 0.3 e at most, in perchlorates, where our DFT code's match a calculation with all the electrons."}, "notes": ["Sites are numbered by element in the order of the structure's list, and are given only where an element's atoms differ by 0.05 e or more.", "A Bader charge is not an oxidation state: in a salt it's usually smaller, and in an alloy it also counts how the atoms share the space.", "Our own script averages the atoms' charges, and gives any maximum of the density on a bond between two like atoms of a non-metal or metalloid to those atoms.", "Electrons between the atoms, as in an electride, count as an atom's unless the density has a maximum there."], "caution": "The crystal's structure or ground state is in some doubt; see the notes after the results.", "values": {"mean_charges_e": {"Ni": -0.27, "Zn": 0.12}, "charges_of_unlike_sites_e": {"Ni1": -0.23, "Ni2": -0.31}, "mean_basin_volumes_Å3": {"Ni": 11.7, "Zn": 13.3}}, "structure": {"cell": {"a": 8.74}, "sites": [["Ni", "8c", 0.1007, 0.1007, 0.1007], ["Ni", "8c", 0.3319, 0.3319, 0.3319], ["Zn", "12e", 0.351, 0, 0], ["Zn", "24g", 0.2009, 0.2009, 0.5531]], "relaxed_in": "r²SCAN", "starting_structure": "a guess, made by putting other elements into another crystal's structure, and relaxing or resizing it with learned potentials"}, "ground_state": {"method": "r²SCAN", "program": "our DFT code", "energy_above_hull_meV_per_atom": 68, "magnetic_order": "ferromagnetic", "kind_of_order_is_decided_in_this_method": false}, "notes_on_the_results": {"notes": ["The remaining notes are on the crystal's structure and ground state.", "The magnetic order is undecided, since the lowest states are too close to rank with confidence. DFT often gives a metal weak moments that the real one lacks, so this one's may not be real."]}, "run_times": {"this_property": ["Our DFT code, r²SCAN single point with Bader charges (26 atoms, 256 k-points, spin-polarised): 4.3 min on 16 vCPUs (Intel Xeon)."]}}